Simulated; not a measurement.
{"material": "Pnma NiSi(001) on P6₃/mmc InSe(0001)", "family": "metals on semiconductors and insulators", "design": {"substrate": "InSe", "film": "NiSi", "fit": 1}, "method": "One abrupt interface between two stoichiometric slabs in vacuum, at 0 K, with the film strained to the substrate. Each crystal was relaxed beforehand in r²SCAN+rVV10 in VASP. The learned potential PET-MAD ranked its faces and endings, and with D3 chose the arrangement, and but for a ferromagnet set the film's thinning and inner displacements and each slab's far face, which DFT holds as they are. r²SCAN+rVV10 in our DFT code (PAW, 480 eV, dipole correction) relaxed up to 6 Å on each side of the interface, and the same atoms of each slab alone, for up to three pairs of endings. The values are those of the pair with the highest work of separation less what its two cuts cost in the potential. Band edges are those of the unstrained bulk crystals in HSE06, plus any spin–orbit shift from r²SCAN in VASP, lined up by the atoms' potentials in each slab's middle, and followed to the interface along any field there.", "check_against_measurements": {"summary": "The barriers were compared with published measurements on 249 pairs, whatever face was measured and with a pair's two barriers related by its measured gap, and were 0.45 eV off for electrons and 0.53 for holes (root mean square), with the largest misses on wide gaps. Their differences between two substrates under one metal beat predicting none, though for electrons only narrowly without the gaps of over 5 eV, but those between two metals on one substrate didn't: they were 0.44 eV off against 0.38, though 70% of those measured at 0.2 eV or more had the right sign. The works were compared with those of 62 pairs, mostly from liquid drops on ceramics or glass and then raised by 28% (the median by which the solid metals' calculated surface energies exceed their liquids' measured surface tensions), and were 0.76 J/m² too high on average, most of all on nitrides, SiC and diamond, and their differences were worse than predicting none (1.04 against 0.54 J/m²). The dipole is unchecked. Where two metals' barriers were calculated to differ by 0.65 eV or more, the measured difference was typically a third of that, so a ranking of metals is the calculation's, and may not hold in real contacts. The 25 electron barriers that were calculated at 0.6 eV or less, with 1.5 eV or more for holes, were 0.5 eV too low on average. About a fifth of the library was added after this comparison: most of its magnets, ordered alloys and semimetals, every crystal of over 24 atoms, and those with Pr, Nd or a noble gas. Eleven electron barriers with those metals, seven of them Cr's, were then 0.77 eV off, or 0.43 without Cr on BN, which was 2.2 eV too low. Three more were stopped unfinished.", "properties": {"electron barrier": {"bar": "missed, with an error in a change of substrate of 0.63 eV, against a bar of 0.40 and 1.31 for predicting no change", "least_change_taken_as_resolved": "0.65 eV"}, "hole barrier": {"bar": "missed, with an error in a change of substrate of 0.80 eV, against a bar of 0.40 and 1.71 for predicting no change", "least_change_taken_as_resolved": "0.8 eV"}}, "failed": {"a barrier's change between two metals on one substrate": "an error of 0.44 eV, against a bar of 0.40 and 0.38 for predicting no change", "work of separation": "an error in a change of 1.04 J/m², against a bar of 0.45 and 0.54 for predicting no change"}}, "known_limit": "Against measurements of liquid metals on crystals with a gap, this method's works of separation did worse than predicting no change. They are those of ideal, clean faces, and can be many times the measured ones, above all on diamond, SiC and nitrides.", "warnings": ["Nothing tests whether the two crystals would react, or whether this interface could be grown. Other faces, endings or oxygen contents can give very different values."], "caution": "Some of these results are doubtful; see the notes after them.", "substrate": {"formula": "InSe", "space_group": "P6_3/mmc", "lattice_lengths_A": [4.026, 4.026, 16.911], "face": "(0001)", "cells_in_the_ending": 1, "outer_planes_before_relaxing": "Se, In at 1.3 Å", "hse06_gap_eV": 1.12, "spin_orbit_coupling_included": true, "bare_ionisation_energy_eV": 5.69, "bare_electron_affinity_eV": 4.57}, "film": {"formula": "NiSi", "space_group": "Pnma", "lattice_lengths_A": [5.109, 3.329, 5.567], "face": "(001)", "cells_in_the_ending": 1, "outer_planes_before_relaxing": "Si, Ni at 0.6 Å, Ni at 1.3 Å, Si at 1.9 Å", "bare_work_function_eV": 4.32}, "fit": "4 cells of NiSi(001) on 5 of InSe(0001), with [010] along [1-100], in 70.2 Å² and 140 atoms; the film is strained by +4.7% and −1.5% in the plane and −3.1% along its normal", "values": {"electron_barrier_eV": -0.26, "hole_barrier_eV": 1.38, "work_of_separation_J_per_m2": 0.46, "shortest_distance_across_A": 2.49, "interface_dipole_eV": 0.01}, "standard_errors": {"electron_barrier_eV": 0.26, "hole_barrier_eV": 0.26}, "definitions": {"electron_barrier_eV": "The substrate's conduction edge less the Fermi level.", "hole_barrier_eV": "The Fermi level less the substrate's valence edge.", "work_of_separation_J_per_m2": "The energy to part the interface into two relaxed slabs, with the film still strained.", "shortest_distance_across_A": "The shortest distance between an atom of the substrate and one of the film.", "interface_dipole_eV": "How far joining raises the film's levels against the substrate's, from where a common vacuum level puts them.", "standard_errors": "Rough allowances for tied endings, a field in a slab or charge in r²SCAN's bands. They aren't statistical, and leave out the method's own error."}, "search": ["the learned potential PET-MAD, with D3's dispersion, relaxed 32 placings, and has a work of separation of 0.62 J/m² for this one", "InSe ends, before relaxing and in one cell of its face, in Se, In at 1.3 Å", "NiSi ends, before relaxing and in one cell of its face, in Si, Ni at 0.6 Å, Ni at 1.3 Å, Si at 1.9 Å"], "other_endings": [], "bonding": "shortest distance across 2.49 Å (Ni–Se, the film's atom first); contacts within 1.17 times their covalent radii and 0.7 Å of both atoms' shortest: Ni–Se 2.9 per nm² at 2.49–2.61 Å, Si–Se 2.9 per nm² at 2.54–2.68 Å", "structure": {"cell_A": [[0.0, 6.973, 0.0], [-10.064, -3.486, 0.0], [0.0, 0.0, 50.4]], "symbols": "Se In In Se Se In In Se Se In In Se Se In In Se Se In In Se Se In In Se Se In In Se Se In In Se Se In In Se Se In In Se Se In In Se Se In In Se Se In In Se Se In In Se Se In In Se Si Ni Ni Si Si Ni Ni Si Si Ni Ni Si Si Ni Ni Si Si Ni Ni Si Si Ni Ni Si Si Ni Ni Si Si Ni Ni Si Si Ni Ni Si Si Ni Ni Si Si Ni Ni Si Si Ni Ni Si Si Ni Ni Si Si Ni Ni Si Si Ni Ni Si Si Ni Ni Si Si Ni Ni Si Si Ni Ni Si Si Ni Ni Si Si Ni Ni Si", "substrate_atoms": 60, "positions_from_the_learned_potential_A": [[-8.04, 2.33, 7.02], [-6.03, 1.17, 8.29], [-6.04, 1.16, 11.09], [-8.05, 2.32, 12.36], [-6.04, 1.16, 15.48], [-8.05, 2.32, 16.75], [-8.05, 2.32, 19.54], [-6.04, 1.16, 20.81], [-8.05, 2.32, 23.94], [-6.04, 1.16, 25.16], [-5.93, 1.21, 27.91], [-8.01, 2.24, 29.26], [-4.02, 2.33, 7.02], [-2.01, 1.17, 8.29], [-2.01, 1.16, 11.09], [-4.03, 2.32, 12.36], [-2.01, 1.16, 15.48], [-4.03, 2.32, 16.75], [-4.03, 2.32, 19.54], [-2.01, 1.16, 20.81], [-4.03, 2.32, 23.94], [-2.02, 1.17, 25.22], [-2.05, 1.31, 28.08], [-4.12, 2.43, 29.41], [-6.03, -1.16, 7.02], [-4.02, 4.66, 8.29], [-4.03, 4.65, 11.09], [-6.04, -1.16, 12.36], [-4.03, 4.65, 15.48], [-6.04, -1.16, 16.75], [-6.04, -1.16, 19.54], [-4.03, 4.65, 20.81], [-6.04, -1.16, 23.94], [-4.03, 4.65, 25.17], [-4.05, 4.63, 27.95], [-5.88, -1.02, 29.36], [-10.06, -1.16, 7.02], [-8.05, -2.32, 8.29], [-8.05, -2.32, 11.09], [0.0, 2.32, 12.36], [-8.05, -2.32, 15.48], [0.0, 2.32, 16.75], [0.0, 2.32, 19.54], [-8.05, -2.32, 20.81], [0.0, 2.32, 23.94], [-8.05, -2.32, 25.24], [-7.99, -2.23, 28.16], [-0.02, 2.41, 29.46], [-2.01, 5.82, 7.02], [-10.06, 1.17, 8.29], [0.0, 4.65, 11.09], [-2.01, 5.81, 12.36], [0.0, 4.65, 15.48], [-2.01, 5.81, 16.75], [-2.01, 5.81, 19.54], [0.0, 4.65, 20.81], [-2.01, 5.81, 23.94], [-10.06, 1.16, 25.14], [-9.97, 1.08, 27.9], [-1.95, 5.76, 29.14], [-9.61, -2.08, 43.38], [-8.18, -0.34, 43.2], [-5.63, -0.34, 42.57], [-7.12, -2.08, 42.2], [-8.93, -0.34, 41.04], [-0.4, 1.4, 40.64], [-7.93, -2.09, 39.95], [-6.36, -0.34, 39.45], [-9.61, -2.09, 38.44], [-8.04, -0.34, 37.94], [-5.52, -0.34, 37.27], [-7.1, -2.09, 36.77], [-8.88, -0.34, 35.76], [-0.39, 1.42, 35.26], [-7.93, -2.06, 34.57], [-6.39, -0.32, 34.09], [-9.6, -2.04, 33.06], [-8.13, -0.29, 32.61], [-5.68, -0.3, 31.84], [-7.07, -2.12, 32.04], [-4.58, 4.89, 43.38], [-3.15, -0.34, 43.2], [-0.6, 6.63, 42.57], [-2.08, 4.89, 42.2], [-3.9, -0.34, 41.04], [-5.43, 4.89, 40.64], [-2.89, 4.89, 39.95], [-1.33, -0.34, 39.45], [-4.58, 4.89, 38.44], [-3.01, -0.34, 37.94], [-0.49, 6.63, 37.27], [-2.07, 4.89, 36.77], [-3.84, -0.34, 35.75], [-5.43, 4.9, 35.25], [-2.94, 4.88, 34.61], [-1.41, -0.36, 34.2], [-4.68, 4.89, 33.02], [-3.09, -0.5, 32.62], [-0.59, 6.69, 32.08], [-1.86, 4.92, 31.52], [-9.61, 1.4, 43.38], [-8.18, 3.15, 43.2], [-5.63, 3.15, 42.57], [-7.12, 1.4, 42.2], [-8.93, 3.14, 41.04], [-0.4, 4.89, 40.64], [-7.93, 1.4, 39.95], [-6.36, 3.14, 39.45], [-9.61, 1.4, 38.44], [-8.04, 3.14, 37.94], [-5.52, 3.14, 37.27], [-7.1, 1.4, 36.77], [-8.88, 3.15, 35.74], [-0.39, 4.87, 35.23], [-7.97, 1.38, 34.61], [-6.39, 3.12, 34.16], [-9.66, 1.36, 32.95], [-8.16, 3.11, 32.75], [-5.64, 3.06, 31.96], [-7.23, 1.46, 31.58], [-4.58, 1.4, 43.38], [-3.15, 3.15, 43.2], [-0.6, 3.15, 42.57], [-2.08, 1.4, 42.2], [-3.9, 3.14, 41.04], [-5.43, 1.4, 40.64], [-2.89, 1.4, 39.95], [-1.33, 3.14, 39.45], [-4.58, 1.4, 38.44], [-3.01, 3.14, 37.94], [-0.49, 3.14, 37.27], [-2.07, 1.4, 36.77], [-3.85, 3.14, 35.76], [-5.39, 1.38, 35.24], [-2.9, 1.41, 34.54], [-1.36, 3.17, 34.08], [-4.56, 1.37, 32.98], [-3.07, 3.32, 32.57], [-0.58, 3.05, 31.82], [-2.12, 1.39, 32.1]], "relaxed_positions_A": [[-8.04, 2.33, 7.02], [-6.03, 1.17, 8.29], [-6.04, 1.16, 11.09], [-8.05, 2.32, 12.36], [-6.04, 1.16, 15.48], [-8.05, 2.32, 16.75], [-8.05, 2.32, 19.54], [-6.04, 1.16, 20.81], [-8.05, 2.32, 23.94], [-6.04, 1.16, 25.16], [-5.96, 1.23, 27.92], [-8.03, 2.25, 29.24], [-4.02, 2.33, 7.02], [-2.01, 1.17, 8.29], [-2.01, 1.16, 11.09], [-4.03, 2.32, 12.36], [-2.01, 1.16, 15.48], [-4.03, 2.32, 16.75], [-4.03, 2.32, 19.54], [-2.01, 1.16, 20.81], [-4.03, 2.32, 23.94], [-2.01, 1.17, 25.24], [-2.07, 1.35, 28.09], [-4.15, 2.44, 29.43], [-6.03, -1.16, 7.02], [-4.02, 4.66, 8.29], [-4.03, 4.65, 11.09], [-6.04, -1.16, 12.36], [-4.03, 4.65, 15.48], [-6.04, -1.16, 16.75], [-6.04, -1.16, 19.54], [-4.03, 4.65, 20.81], [-6.04, -1.16, 23.94], [-4.03, 4.64, 25.17], [-4.07, 4.63, 27.95], [-5.88, -1.0, 29.35], [-10.06, -1.16, 7.02], [-8.05, -2.32, 8.29], [-8.05, -2.32, 11.09], [0.0, 2.32, 12.36], [-8.05, -2.32, 15.48], [0.0, 2.32, 16.75], [0.0, 2.32, 19.54], [-8.05, -2.32, 20.81], [0.0, 2.32, 23.94], [-8.05, -2.31, 25.27], [-8.02, -2.22, 28.16], [-0.04, 2.43, 29.49], [-2.01, 5.82, 7.02], [-10.06, 1.17, 8.29], [0.0, 4.65, 11.09], [-2.01, 5.81, 12.36], [0.0, 4.65, 15.48], [-2.01, 5.81, 16.75], [-2.01, 5.81, 19.54], [0.0, 4.65, 20.81], [-2.01, 5.81, 23.94], [-10.06, 1.15, 25.15], [-9.99, 1.08, 27.9], [-1.96, 5.77, 29.13], [-9.62, -2.09, 43.42], [-8.19, -0.35, 43.24], [-5.64, -0.35, 42.61], [-7.12, -2.09, 42.25], [-8.94, -0.35, 41.08], [-0.41, 1.39, 40.68], [-7.93, -2.1, 39.99], [-6.37, -0.35, 39.5], [-9.62, -2.1, 38.49], [-8.05, -0.35, 37.99], [-5.53, -0.35, 37.31], [-7.11, -2.1, 36.81], [-8.88, -0.36, 35.8], [-0.41, 1.42, 35.28], [-7.94, -2.08, 34.6], [-6.4, -0.33, 34.1], [-9.61, -2.05, 33.07], [-8.13, -0.28, 32.63], [-5.68, -0.35, 31.87], [-7.12, -2.13, 32.07], [-4.59, 4.88, 43.42], [-3.15, -0.35, 43.24], [-0.6, 6.62, 42.61], [-2.09, 4.88, 42.25], [-3.91, -0.35, 41.08], [-5.44, 4.88, 40.68], [-2.9, 4.88, 39.99], [-1.34, -0.35, 39.5], [-4.59, 4.88, 38.49], [-3.02, -0.35, 37.99], [-0.5, 6.62, 37.31], [-2.07, 4.88, 36.81], [-3.85, -0.35, 35.79], [-5.44, 4.89, 35.28], [-2.95, 4.86, 34.64], [-1.43, -0.36, 34.22], [-4.67, 4.88, 33.07], [-3.08, -0.53, 32.62], [-0.6, 6.69, 32.12], [-1.85, 4.92, 31.51], [-9.62, 1.39, 43.42], [-8.19, 3.14, 43.24], [-5.64, 3.14, 42.61], [-7.12, 1.39, 42.25], [-8.94, 3.13, 41.08], [-0.41, 4.88, 40.68], [-7.93, 1.39, 39.99], [-6.37, 3.14, 39.5], [-9.62, 1.39, 38.49], [-8.05, 3.13, 37.99], [-5.53, 3.13, 37.31], [-7.11, 1.39, 36.81], [-8.88, 3.14, 35.77], [-0.41, 4.86, 35.25], [-7.98, 1.37, 34.63], [-6.4, 3.11, 34.18], [-9.67, 1.35, 32.97], [-8.17, 3.07, 32.75], [-5.65, 3.09, 32.0], [-7.16, 1.43, 31.64], [-4.59, 1.39, 43.42], [-3.15, 3.14, 43.24], [-0.6, 3.14, 42.61], [-2.09, 1.39, 42.25], [-3.91, 3.13, 41.08], [-5.44, 1.39, 40.68], [-2.9, 1.39, 39.99], [-1.34, 3.14, 39.5], [-4.59, 1.39, 38.49], [-3.02, 3.13, 37.99], [-0.5, 3.13, 37.31], [-2.07, 1.39, 36.81], [-3.85, 3.12, 35.79], [-5.42, 1.38, 35.25], [-2.92, 1.4, 34.56], [-1.39, 3.15, 34.08], [-4.57, 1.35, 32.96], [-3.08, 3.33, 32.54], [-0.6, 3.05, 31.84], [-2.15, 1.38, 32.12]], "largest_force_eV_per_A": 0.015}, "notes_on_the_results": {"warnings": ["The Fermi level has reached r²SCAN's own conduction band, whose carriers hold it back, so the barriers are less sure. The edges are read just behind the relaxed atoms.", "A negative barrier's size isn't reliable, since the edges were corrected after the charge had settled, and the k-mesh misses the band's extremum. It means that there is little or no barrier, and that the other is about the gap."]}, "run_times": ["structure search with the learned potential PET-MAD and D3 (140 atoms): 213 s on 16 vCPUs (AMD EPYC).", "r²SCAN+rVV10 potentials and edges of a bulk crystal in our DFT code (8 atoms): 8 s on 16 vCPUs (Intel Xeon).", "HSE06 band edges of a bulk crystal in our DFT code (8 atoms): 14 s on 16 vCPUs (Intel Xeon).", "r²SCAN+rVV10 relaxation of a slab in our DFT code, 3 runs (60 to 140 atoms): 64 to 793 s each on 16 vCPUs (AMD EPYC).", "r²SCAN+rVV10 single point of a slab in our DFT code (140 atoms): 289 s on 60 vCPUs (AMD EPYC).", "r²SCAN+rVV10 single point of a slab in our DFT code, 2 runs (60 to 80 atoms): 105 to 140 s each on 16 vCPUs (AMD EPYC)."]}